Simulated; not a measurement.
{"formula": "Tl2SeOF4", "space_group": "Cmcm", "property": "Bader charges", "method": {"name": "r²SCAN+rVV10, with Bader's analysis of the density", "program": "our DFT code", "known_error": "In our tests on over 100 crystals, our DFT code's and VASP's mean charges of an element differed by 0.01 e in the median, and by about 0.3 e at most, in perchlorates, where our DFT code's match a calculation with all the electrons."}, "notes": ["A Bader charge is not an oxidation state: in a salt it's usually smaller, and in an alloy it also counts how the atoms share the space.", "Our own script averages the atoms' charges, and gives any maximum of the density on a bond between two like atoms of a non-metal or metalloid to those atoms.", "The values leave out spin–orbit coupling.", "The remaining notes are on the crystal's structure and ground state.", "The gap of a halide in r²SCAN+rVV10 is typically 25 to 35% too narrow, by our tests.", "With spin–orbit coupling a gap in r²SCAN+rVV10 is usually too narrow, so it needn't be nearer the real one than the gap without."], "structure": {"cell": {"a": 6.271, "b": 13.436, "c": 6.631}, "sites": [["Tl", "4c", 0, 0.0542, 0.25], ["Tl", "4c", 0, 0.7429, 0.25], ["Se", "4c", 0, 0.3833, 0.25], ["O", "4c", 0, 0.2629, 0.25], ["F", "16h", 0.2263, 0.3877, 0.0406]], "relaxed_in": "r²SCAN+rVV10", "starting_structure": "a guess, made by putting other elements into another crystal's structure, and relaxing or resizing it with learned potentials"}, "values": {"mean_charges_e": {"Tl": 0.89, "Se": 2.21, "O": -1.09, "F": -0.72}, "mean_basin_volumes_Å3": {"Tl": 26.9, "Se": 13.5, "O": 14.9, "F": 14.4}}, "ground_state": {"method": "r²SCAN+rVV10", "program": "our DFT code", "energy_above_hull_meV_per_atom": 0, "magnetic_order": "none"}, "run_times": {"this_property": ["Our DFT code, r²SCAN+rVV10 single point with Bader charges (16 atoms, 144 k-points): 21 s on 4 vCPUs (AMD EPYC)."]}}